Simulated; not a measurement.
{"subject": "a clean grain boundary", "material": "RuAl (CsCl type)", "boundary": "Σ5 (001) twist boundary", "method": "Plane-wave PAW DFT in our DFT code, at 0 K, without vibrations or spin–orbit coupling. The cell is a periodic bicrystal of 200 atoms, with two equivalent boundaries about 15 Å apart. r²SCAN relaxed its atoms (to 0.01 eV/Å, from a shaken start in place of the program's test for saddles) and its third vector, with the other two held at r²SCAN's bulk lattice. The boundary's energy is the bicrystal's excess over the perfect crystal, on the same k-points in the plane. The work of separation is the energy to part one boundary into two faces in the same repeat, so it has no plastic work and no larger reconstruction. The faces are as the cut leaves them, and may keep part of the boundary. r²SCAN relaxed the faces on a coarser mesh, and their energy is on the bicrystal's. The values in PBEsol and RPBE are single points on r²SCAN's structures, scaled evenly to each method's own bulk volume. The bicrystal's mesh has 50 k-points, a Gaussian smearing of 0.15 eV is extrapolated to none, and the smooth cutoff's middle is 450 eV in r²SCAN, 450 eV in PBEsol and 450 eV in RPBE. The search for lower electronic states was on for these energies.", "search": "Potentials only proposed the structures. 2,148 trials, many with annealing, varied the grains' slide and the boundary's number of atoms, in repeats of up to 2 coincidence cells, at the crystal's own composition. Most ran on the learned potential NEP89, and the learned potential PET-MAD ranked the best. The first two searches, which were independent, did not end on the same energy. r²SCAN relaxed 10 candidates, and this is the lowest that ended soundly, or the simplest within 0.003 J/m² plus 0.7% of it. The cut is the weakest that the potential found among 144 flat and wavy ones.", "lab_check": "Our energies of conducting compounds' boundaries have no lab check, as we found no usable measurement.", "our_tests": "These are of samples from all our crystals. Of 62 boundaries searched again, about three times as long and from other seeds, 4 fell by 3 to 5% in energy and no other by over 1%. In 30, grains 1.7 times as thick changed the energy by 1.3% on average (at most 6.5%), and the excess volume by 0.03 Å (10% of its mean). Relaxing 13 again, with no symmetry and the program's own tolerances and test for saddles, left 12 within 0.5%, while one grain of the other transformed. On six, VASP's r²SCAN was within 3% of our DFT code's in the work of separation, and in the energy within 4%, or 0.003 J/m² for a twin of 0.02.", "doubts": ["Its work of separation is an upper bound, as a larger repeat or a further search may find a weaker cut.", "Some of these results are doubtful; see the notes after them."], "geometry": {"disorientation_deg": 36.9, "lower_grain's_directions": {"x": "[310]", "y": "[-130]"}, "r²SCAN_lattice_constants_A": [2.983, 2.983, 2.983], "in_series": ["twist on (001), at 36.9° (the twist angle)"]}, "boundary_energy_J_m2": {"r²SCAN": 1.661, "PBEsol": 1.704, "RPBE": 1.498}, "work_of_separation_J_m2": {"r²SCAN": 3.8, "PBEsol": 4.08, "RPBE": 3.28}, "agreement": "The methods agree on the sign of the boundary's energy, and span 12% of r²SCAN's value. The methods agree on the sign of the work of separation, and span 21% of r²SCAN's value.", "r²SCAN_plain_faces": {"about": "r²SCAN relaxed the perfect crystal's slab, 14 Å thick or more and in its smallest repeat, at the flat cut on this plane that the potential found weakest. Where the grains' planes differ, it's the mean of their two slabs. The work to those faces is the work of that cleaving less the boundary's energy.", "work_of_cleaving_the_perfect_crystal_J_m2": 5.59, "work_of_separation_to_those_faces_J_m2": 3.93}, "r²SCAN_form": {"about": "A bond joins unlike atoms within 3.23 Å, so any between like atoms go uncounted. An atom is disturbed if its nearest shells, of twelve or more atoms, lie, as a root mean square, over a tenth of the shortest bond from their places in either grain. A hole's radius is the distance from its middle to the nearest nucleus. Counts are for one boundary.", "excess_volume_A3_per_A2": 0.3, "repeat_in_coincidence_cells": 2, "repeat's_area_A2": 89.0, "the_boundary's_plane_is": "no mirror or glide plane", "disturbed_atoms_per_nm2": 38.2, "net_bonds_missing_per_nm2": 11.2, "bonds_cut_in_separation_per_nm2": 39.3, "shortest_distances_A": {"bicrystal": {"Al–Al": 2.71, "Al–Ru": 2.39, "Ru–Ru": 2.33}, "bulk": {"Al–Al": 2.98, "Al–Ru": 2.58, "Ru–Ru": 2.98}}, "roomiest_hole's_radius_A": {"bicrystal": 2.31, "bulk": 1.67}}, "r²SCAN_sites": {"about": "The 12 most disturbed of the boundary's unlike sites, and then the bulk's.", "columns": ["element", "height_over_the_boundary_A", "in_each_repeat", "bonds", "shortest_bond_A", "mean_bond_A", "voronoi_volume_A3", "bader_charge_e"], "rows": [["Ru", 0.68, 2, 5, 2.47, 2.57, 13.6, -1.32], ["Ru", 0.01, 2, 8, 2.48, 2.67, 15.2, -1.8], ["Ru", 0.04, 2, 8, 2.45, 2.7, 15.0, -1.76], ["Ru", 0.15, 2, 7, 2.44, 2.67, 14.4, -1.44], ["Ru", 0.07, 2, 7, 2.42, 2.6, 14.9, -1.94], ["Al", 1.79, 2, 7, 2.47, 2.65, 14.2, 2.04], ["Al", 1.76, 2, 7, 2.42, 2.55, 13.6, 2.03], ["Al", 1.67, 2, 7, 2.48, 2.6, 14.7, 1.96], ["Al", 1.74, 2, 7, 2.46, 2.54, 13.7, 2.02], ["Al", 1.79, 2, 7, 2.48, 2.55, 13.7, 2.03], ["Al", 1.47, 2, 8, 2.65, 2.73, 15.3, 1.89], ["Al", 1.75, 2, 8, 2.4, 2.57, 13.1, 2.06], ["Ru", "bulk", null, 8, 2.58, 2.58, 13.3, -2.12], ["Al", "bulk", null, 8, 2.58, 2.58, 13.3, 2.12]]}, "r²SCAN_other_forms": [{"repeat_in_coincidence_cells": 2, "boundary_energy_J_m2": 1.702, "excess_volume_A3_per_A2": 0.29}, {"repeat_in_coincidence_cells": 1, "boundary_energy_J_m2": 1.715, "excess_volume_A3_per_A2": 0.25}], "r²SCAN_structure": {"about": "The relaxed bicrystal, in Cartesian Å. One boundary lies at z = 15.26, and the other at about 0.", "cell": [[9.433, 0.0, 0.0], [0.0, 9.433, 0.0], [-2.816, -0.777, 30.43]], "atoms": ["Ru 8.65 2.56 0.01", "Ru 7.07 5.52 0.03", "Ru 2.35 3.83 0.05", "Ru 3.93 6.79 0.08", "Ru 5.60 2.63 0.11", "Ru 2.09 0.95 0.19", "Ru 4.52 0.05 0.73", "Al 4.74 4.72 1.52", "Al 6.84 1.04 1.57", "Al 2.55 8.26 1.64", "Al 8.45 6.71 1.71", "Al 3.68 2.19 1.72", "Al 7.45 3.76 1.78", "Al 5.71 7.32 1.79", "Al 2.01 5.61 1.80", "Al 0.96 2.79 1.83", "Al 0.06 0.06 1.84", "Ru 4.71 0.01 3.06", "Ru 7.51 8.53 3.10", "Ru 5.63 2.81 3.16", "Ru 1.95 0.92 3.18", "Ru 0.89 7.49 3.18", "Ru 8.50 1.93 3.18", "Ru 3.80 6.60 3.18", "Ru 6.63 5.61 3.19", "Ru -0.01 4.74 3.20", "Ru 2.82 3.83 3.24", "Al 6.60 0.96 4.65", "Al 0.00 0.00 4.65", "Al 2.83 8.47 4.66", "Al 5.68 7.54 4.66", "Al 4.74 4.71 4.68", "Al 8.46 6.62 4.69", "Al 3.77 1.89 4.69", "Al 0.95 2.82 4.69", "Al 7.54 3.76 4.70", "Al 1.89 5.68 4.72", "Ru 4.72 0.00 6.12", "Ru 7.54 8.51 6.14", "Ru 0.94 7.56 6.16", "Ru 1.89 0.93 6.16", "Ru 3.79 6.61 6.16", "Ru 8.48 1.87 6.16", "Ru 5.65 2.82 6.17", "Ru 0.00 4.72 6.17", "Ru 6.60 5.67 6.17", "Ru 2.84 3.77 6.17", "Al 2.84 8.50 7.65", "Al 1.88 5.67 7.65", "Al 8.49 6.61 7.65", "Al 5.66 7.57 7.65", "Al 0.00 0.00 7.65", "Al 4.72 4.72 7.65", "Al 0.94 2.82 7.65", "Al 3.77 1.86 7.65", "Al 6.59 0.94 7.65", "Al 7.55 3.77 7.65", "Ru 6.60 5.67 9.13", "Ru 2.84 3.77 9.13", "Ru 0.00 4.72 9.14", "Ru 3.78 6.61 9.14", "Ru 0.95 7.56 9.14", "Ru 5.65 2.82 9.14", "Ru 8.49 1.87 9.14", "Ru 7.55 8.50 9.15", "Ru 1.89 0.93 9.16", "Ru 4.71 0.00 9.18", "Al 7.55 3.76 10.59", "Al 1.90 5.67 10.60", "Al -0.95 6.61 10.61", "Al 5.66 7.54 10.62", "Al 0.98 2.81 10.62", "Al 4.70 4.72 10.63", "Al 3.76 1.89 10.64", "Al 6.61 0.96 10.65", "Al 0.00 0.00 10.65", "Al 2.83 8.48 10.65", "Ru 6.61 5.61 12.07", "Ru 0.01 4.70 12.11", "Ru 2.80 3.83 12.12", "Ru 5.63 2.84 12.12", "Ru 0.93 7.51 12.12", "Ru -0.89 1.95 12.13", "Ru 7.49 8.51 12.13", "Ru 3.80 6.62 12.14", "Ru 1.93 0.90 12.20", "Ru 4.73 -0.01 12.25", "Al -0.06 -0.06 13.47", "Al -0.96 6.64 13.47", "Al 7.42 3.82 13.51", "Al 3.73 2.11 13.52", "Al 1.99 5.67 13.52", "Al 5.76 7.24 13.58", "Al 0.98 2.73 13.59", "Al 6.88 1.17 13.67", "Al 2.59 8.39 13.73", "Al 4.70 4.72 13.78", "Ru 4.92 -0.05 14.57", "Ru 7.35 8.49 15.11", "Ru 3.83 6.80 15.19", "Ru 5.50 2.64 15.23", "Ru 7.09 5.60 15.25", "Ru 2.37 3.91 15.27", "Ru 0.79 6.87 15.30", "Ru -0.89 2.71 15.33", "Ru 2.63 1.03 15.41", "Ru 0.22 0.12 15.94", "Al -0.02 4.80 16.73", "Al 7.32 1.12 16.80", "Al 2.17 8.34 16.86", "Al 5.70 6.80 16.93", "Al 1.04 2.27 16.95", "Al 6.71 3.84 17.00", "Al -0.99 7.41 17.01", "Al 2.70 5.69 17.02", "Al 4.66 0.15 17.05", "Al 3.76 2.87 17.05", "Ru 0.02 0.09 18.27", "Ru 6.65 8.62 18.32", "Ru -0.91 2.90 18.38", "Ru 3.83 7.57 18.39", "Ru 2.78 1.00 18.40", "Ru 5.65 2.01 18.40", "Ru 0.92 6.68 18.40", "Ru 4.73 4.82 18.40", "Ru 7.53 5.69 18.40", "Ru 1.90 3.91 18.45", "Al 7.56 1.04 19.87", "Al 4.72 0.08 19.87", "Al 1.89 8.55 19.88", "Al -0.95 7.63 19.88", "Al 5.70 6.70 19.90", "Al -0.01 4.79 19.90", "Al 3.77 2.91 19.90", "Al 0.95 1.97 19.91", "Al 6.62 3.84 19.92", "Al 2.84 5.76 19.93", "Ru 0.00 0.08 21.34", "Ru 6.61 8.59 21.36", "Ru 4.72 4.80 21.37", "Ru 3.78 7.64 21.37", "Ru 5.67 1.96 21.37", "Ru 0.93 6.69 21.38", "Ru 2.84 1.01 21.38", "Ru -1.88 5.75 21.38", "Ru -0.93 2.90 21.38", "Ru 1.89 3.85 21.40", "Al 6.61 3.86 22.86", "Al 5.67 6.71 22.86", "Al 1.88 8.58 22.86", "Al -1.87 1.01 22.87", "Al 3.78 2.91 22.87", "Al 2.83 5.75 22.87", "Al -0.94 7.65 22.87", "Al 0.95 1.95 22.87", "Al 4.74 0.08 22.87", "Al 0.01 4.80 22.88", "Ru 4.73 4.81 24.33", "Ru -1.88 5.75 24.35", "Ru -0.94 2.91 24.35", "Ru 5.68 1.97 24.36", "Ru 3.78 7.64 24.36", "Ru 0.95 6.70 24.36", "Ru 2.83 1.01 24.36", "Ru 1.89 3.85 24.36", "Ru 0.00 0.07 24.37", "Ru 6.62 8.58 24.40", "Al 3.78 2.90 25.80", "Al 0.00 4.81 25.82", "Al 5.67 6.69 25.83", "Al 2.85 5.75 25.83", "Al 6.63 3.86 25.83", "Al 0.92 1.95 25.84", "Al -1.86 1.03 25.86", "Al 4.72 0.11 25.86", "Al 1.89 8.57 25.86", "Al -0.94 7.62 25.87", "Ru 4.72 4.75 27.28", "Ru -0.91 2.97 27.33", "Ru 5.70 1.98 27.33", "Ru 1.88 3.84 27.33", "Ru 0.96 6.65 27.34", "Ru 3.84 7.66 27.34", "Ru 2.78 1.08 27.34", "Ru -1.91 5.76 27.35", "Ru -0.03 0.04 27.41", "Ru 6.60 8.56 27.46", "Al 2.86 5.78 28.68", "Al 1.96 8.51 28.69", "Al 3.91 2.96 28.72", "Al -1.83 1.24 28.73", "Al -0.10 4.82 28.74", "Al 5.58 6.39 28.78", "Al 0.91 1.86 28.81", "Al 4.45 0.31 28.88", "Al -0.71 7.54 28.94", "Al 6.64 3.86 29.00", "Ru 6.40 8.53 29.80", "Ru 3.99 7.62 30.32", "Ru -1.93 5.95 30.40"]}, "notes_on_the_results": {"doubts": ["Few or none of the search's random starts led straight to this form, so a lower one may well exist.", "With all its atoms free, the cleaved cell's thin grains or its second boundary changed, and r²SCAN's work of separation was 3.81 J/m². So the half of it around that boundary was held, which can leave the work a few per cent high.", "In r²SCAN, PBEsol and RPBE the cleaved cell is spin-polarised."]}, "run_times": ["search for the boundary's low forms, on the learned potential NEP89 (in LAMMPS) and the learned potential PET-MAD, 4 runs: 589 to 1,269 s each on 16 vCPUs (AMD EPYC).", "r²SCAN relaxation of the bulk, in our DFT code (2 atoms): 21 s on 16 vCPUs (AMD EPYC).", "r²SCAN relaxation of one form of the boundary, with single points of it and of the perfect crystal, in our DFT code, 7 runs (200 to 220 atoms): 470 to 1,078 s each on 32 vCPUs (AMD EPYC, Intel Xeon).", "r²SCAN relaxation of one form of the boundary, with single points of it and of the perfect crystal, in our DFT code, 3 runs (100 to 110 atoms): 466 to 565 s each on 16 vCPUs (AMD EPYC).", "r²SCAN single points of the bicrystal and the perfect crystal, in our DFT code (200 atoms): 4,102 s on 32 vCPUs (AMD EPYC).", "search for the weakest cut, on the learned potential PET-MAD, 2 runs (200 atoms): 250 to 287 s each on 16 vCPUs (AMD EPYC).", "r²SCAN relaxation and single point of the cleaved cell, in our DFT code, in which at least one calculation stopped for want of memory (200 atoms): 5,996 s on 32 vCPUs (AMD EPYC).", "r²SCAN relaxation and single point of the cleaved cell, in our DFT code, 2 runs (200 atoms): 449 to 459 s each on one H100.", "PBEsol relaxation of the bulk, in our DFT code (2 atoms): 11 s on 16 vCPUs (AMD EPYC).", "PBEsol single points of the bicrystal and the perfect crystal, in our DFT code (200 atoms): 2,643 s on 32 vCPUs (AMD EPYC 9755).", "PBEsol single point of the cleaved cell, in our DFT code (200 atoms): 4,472 s on 32 vCPUs (Intel Xeon).", "RPBE relaxation of the bulk, in our DFT code (2 atoms): 16 s on 16 vCPUs (AMD EPYC).", "RPBE single points of the bicrystal and the perfect crystal, in our DFT code (200 atoms): 67 s on one H100.", "RPBE single point of the cleaved cell, in our DFT code (200 atoms): 4,513 s on 32 vCPUs (Intel Xeon).", "r²SCAN single points of the bicrystal and the perfect crystal, in our DFT code, 2 runs (110 to 220 atoms): 61 to 100 s each on one H100.", "search for the perfect crystal's weakest flat cut, on the learned potential PET-MAD (10 atoms): 23 s on 8 vCPUs (AMD EPYC).", "r²SCAN relaxation and single point of the cleaved cell, in our DFT code (10 atoms): 469 s on 8 vCPUs (Intel Xeon)."]}